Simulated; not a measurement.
{"material": "Pnma Ir₃Si₄(100) on P-3m1 La₂O₃(01-11)", "family": "metals on semiconductors and insulators", "design": {"substrate": "La2O3", "film": "Ir3Si4", "fit": 1}, "method": "One abrupt interface between two stoichiometric slabs in vacuum, at 0 K, with the film strained to the substrate. Indices are on the axes of each space group's standard setting. Each crystal was relaxed beforehand in r²SCAN+rVV10 in VASP. The learned potential PET-MAD ranked its faces and endings, and with D3 chose the arrangement, and but for magnetic metals and some other magnets set the film's thinning and inner displacements and each slab's far face, which DFT holds as they are. r²SCAN+rVV10 in our DFT code (PAW, 480 eV, dipole correction) relaxed up to 6 Å on each side of the interface, and the same atoms of each slab alone, for up to three pairs of endings. The values are those of the pair with the highest work of separation less the cost of its two cuts, which is the potential's less what the bare slabs gain in DFT. Band edges are those of the unstrained bulk crystals in HSE06, plus any spin–orbit shift from r²SCAN in VASP, lined up by the atoms' potentials in each slab's middle, and followed to the interface along any field there.", "check_against_measurements": {"summary": "The barriers were compared with published measurements on 249 pairs, whatever face was measured and with a pair's two barriers related by its measured gap, and were 0.45 eV off for electrons and 0.53 for holes (root mean square), with the largest misses on wide gaps. Their differences between two substrates under one metal beat predicting none, though for electrons only narrowly without the gaps of over 5 eV, but those between two metals on one substrate didn't: they were 0.44 eV off against 0.38, though 70% of those measured at 0.2 eV or more had the right sign. The works were compared with those of 62 pairs, mostly from liquid drops on ceramics or glass and then raised by 28% (the median by which the solid metals' calculated surface energies exceed their liquids' measured surface tensions), and were 0.76 J/m² too high on average, most of all on nitrides, SiC and diamond, and their differences were worse than predicting none (1.04 against 0.54 J/m²). The dipole is unchecked. Where two metals' barriers were calculated to differ by 0.65 eV or more, the measured difference was typically a third of that, so a ranking of metals is the calculation's, and may not hold in real contacts. The 25 electron barriers that were calculated at 0.6 eV or less, with 1.5 eV or more for holes, were 0.5 eV too low on average. About a fifth of the library was added after this comparison: most of its magnets, ordered alloys and semimetals, every crystal of over 24 atoms, and those with Pr, Nd or a noble gas. Eleven electron barriers with those metals, seven of them Cr's, were then 0.77 eV off, or 0.43 without Cr on BN, which was 2.2 eV too low. Three more were stopped unfinished.", "properties": {"electron barrier": {"bar": "missed, with an error in a change of substrate of 0.63 eV, against a bar of 0.40 and 1.31 for predicting no change", "least_change_taken_as_resolved": "0.65 eV"}, "hole barrier": {"bar": "missed, with an error in a change of substrate of 0.80 eV, against a bar of 0.40 and 1.71 for predicting no change", "least_change_taken_as_resolved": "0.8 eV"}}, "failed": {"a barrier's change between two metals on one substrate": "an error of 0.44 eV, against a bar of 0.40 and 0.38 for predicting no change", "work of separation": "an error in a change of 1.04 J/m², against a bar of 0.45 and 0.54 for predicting no change"}}, "known_limit": "Against measurements of liquid metals on crystals with a gap, this method's works of separation did worse than predicting no change. They are those of ideal, clean faces, and can be many times the measured ones, above all on diamond, SiC and nitrides.", "warnings": ["Only those faces of Ir₃Si₄ that have small cells were tried, so it may have one of lower energy.", "Nothing tests how far the two crystals would react in time, or whether this interface could be grown. Other faces, endings or oxygen contents can give very different values."], "substrate": {"formula": "La2O3", "space_group": "P-3m1", "lattice_lengths_A": [3.924, 3.924, 6.077], "face": "(01-11)", "cells_in_the_ending": 1, "outer_planes_before_relaxing": "O, LaO at 0.8 Å, La at 1.2 Å, O at 1.9 Å", "on_the_relaxed_bare_face": "each element's outermost atom lies at a depth of 0.0 Å for O and 0.6 Å for La", "hse06_gap_eV": 5.27, "r2scan_rvv10_gap_without_spin_orbit_coupling_eV": 4.18, "spin_orbit_coupling_included": true, "bare_ionisation_energy_eV": 5.92, "bare_electron_affinity_eV": 0.65}, "film": {"formula": "Ir3Si4", "space_group": "Pnma", "lattice_lengths_A": [18.859, 3.691, 5.79], "face": "(100)", "cells_in_the_ending": 1, "outer_planes_before_relaxing": "Si, Si at 1.0 Å, Ir₂ at 1.6 Å, Si at 2.6 Å", "on_the_relaxed_bare_face": "each element's outermost atom lies at a depth of 0.0 Å for Si and 1.5 Å for Ir", "note": "The lattice lengths are the unstrained crystal's, and the bare levels the strained film's.", "bare_work_function_eV": 4.57}, "fit": "4 cells of Ir₃Si₄(100) on 3 of La₂O₃(01-11), with [010] along [1-213], in 82.0 Å² and 217 atoms; the film is strained by −0.2% and −3.9% in the plane and +1.2% along its normal", "values": {"electron_barrier_eV": 1.52, "hole_barrier_eV": 3.75, "work_of_separation_J_per_m2": 1.8, "shortest_distance_across_A": 1.65, "interface_dipole_eV": 2.4}, "standard_errors": {}, "definitions": {"electron_barrier_eV": "The substrate's conduction edge less the Fermi level.", "hole_barrier_eV": "The Fermi level less the substrate's valence edge.", "work_of_separation_J_per_m2": "The energy to part the interface into two relaxed slabs, with the film still strained.", "shortest_distance_across_A": "The shortest distance between an atom of the substrate and one of the film.", "interface_dipole_eV": "How far joining raises the film's levels against the substrate's, from where a common vacuum level puts them."}, "search": ["the learned potential PET-MAD, with D3's dispersion, relaxed 48 placings of 3 pairs of endings, and has a work of separation of 1.85 J/m² for this one", "La₂O₃ ends, before relaxing and in one cell of its face, in O, LaO at 0.8 Å, La at 1.2 Å, O at 1.9 Å", "Ir₃Si₄ ends, before relaxing and in one cell of its face, in Si, Si at 1.0 Å, Ir₂ at 1.6 Å, Si at 2.6 Å"], "other_endings": ["in the same DFT with Ir₃Si₄ ending in Si, Ir₂ at 1.0 Å, Si at 1.6 Å, Si at 2.6 Å, which ranks 0.37 J/m² behind: electron barrier 2.05 eV, hole barrier 3.22 eV, dipole +2.07 eV and work of separation 1.54 J/m², with a bare work function of 4.78 eV for Ir₃Si₄ and Si–O nearest across (its joined cell's furthest atom, of Si, moved 1.74 Å; less sure, for a rearranged joined cell and a rearranged bare slab)", "in the same DFT with Ir₃Si₄ ending in Si, Ir at 0.3 Å, Ir at 1.5 Å, Si at 1.9 Å, which ranks 0.38 J/m² behind: electron barrier 1.91 eV, hole barrier 3.36 eV, dipole +2.09 eV and work of separation 1.42 J/m², with a bare work function of 4.65 eV for Ir₃Si₄ and Si–O nearest across (its joined cell's furthest atom, of Si, moved 0.63 Å)"], "bonding": "shortest distance across 1.65 Å (Si–O, the film's atom first); contacts within 1.17 times their covalent radii and 0.7 Å of both atoms' shortest: Si–O 3.7 per nm² at 1.65–1.73 Å, Si–La 7.3 per nm² at 3.03–3.67 Å, Ir–La 1.2 per nm² at 3.80 Å", "structure": {"cell_A": [[-1.962, 6.963, 0.0], [-11.772, 0.0, 0.0], [0.0, 0.0, 53.76]], "symbols": "O La O La O O La O La O O La O La O O La O La O O La O La O O La O La O O La O La O O La O La O O La O La O O La O La O O La O La O O La O La O O La O La O O La O La O O La O La O O La O La O O La O La O O La O La O O La O La O O La O La O O La O La O Si Ir Ir Si Si Si Ir Ir Si Si Ir Ir Si Si Si Ir Ir Si Si Si Ir Ir Si Si Ir Ir Si Si Si Ir Ir Si Si Si Ir Ir Si Si Ir Ir Si Si Si Ir Ir Si Si Si Ir Ir Si Si Ir Ir Si Si Si Ir Ir Si Si Si Ir Ir Si Si Ir Ir Si Si Si Ir Ir Si Si Si Ir Ir Si Si Ir Ir Si Si Si Ir Ir Si Si Si Ir Ir Si Si Ir Ir Si Si Si Ir Ir Si Si Si Ir Ir Si Si Ir Ir Si Si", "substrate_atoms": 105, "positions_from_the_learned_potential_A": [[-5.89, 5.97, 7.22], [-3.93, 4.84, 7.8], [-5.88, 2.83, 8.23], [-3.93, 1.05, 8.36], [-7.85, 6.9, 9.01], [-3.92, 4.35, 10.08], [-5.89, 3.18, 10.7], [-3.93, 1.31, 10.91], [-3.92, 6.43, 11.29], [-5.88, 5.31, 11.93], [-5.89, 2.65, 13.03], [-3.92, 1.53, 13.7], [-3.92, 6.63, 13.96], [-5.89, 4.78, 14.22], [-3.92, 3.65, 14.88], [-3.92, 0.99, 15.99], [-3.92, 6.83, 16.66], [-5.89, 4.98, 16.92], [-3.92, 3.12, 17.18], [-5.89, 1.99, 17.85], [-3.92, 6.3, 18.96], [-5.89, 5.17, 19.63], [-3.92, 3.32, 19.89], [-5.89, 1.46, 20.15], [-3.92, 0.34, 20.82], [-5.9, 4.65, 21.93], [-3.97, 3.51, 22.6], [-5.92, 1.72, 22.83], [-5.93, 6.8, 23.07], [-3.94, 5.63, 23.71], [-4.07, 3.06, 24.98], [-6.01, 2.03, 25.89], [-7.6, 0.35, 25.45], [-3.99, 5.29, 25.97], [-5.86, 4.24, 27.15], [-1.96, 5.97, 7.22], [-11.78, 4.84, 7.8], [-1.96, 2.83, 8.23], [-11.77, 1.05, 8.36], [-3.92, 6.9, 9.01], [-11.77, 4.35, 10.08], [-1.96, 3.18, 10.7], [-11.77, 1.31, 10.91], [-11.77, 6.43, 11.29], [-1.96, 5.31, 11.93], [-1.96, 2.65, 13.03], [-11.77, 1.53, 13.7], [-11.77, 6.63, 13.96], [-1.96, 4.78, 14.22], [-11.77, 3.65, 14.88], [-11.77, 0.99, 15.99], [-11.77, 6.83, 16.66], [-1.96, 4.98, 16.92], [-11.77, 3.12, 17.18], [-1.96, 1.99, 17.85], [-11.77, 6.3, 18.96], [-1.96, 5.17, 19.63], [-11.77, 3.32, 19.89], [-1.96, 1.46, 20.15], [-11.77, 0.34, 20.82], [-1.93, 4.6, 21.97], [-11.75, 3.5, 22.68], [-1.96, 1.7, 23.08], [-1.92, 6.72, 23.12], [-11.73, 5.56, 23.87], [-11.77, 3.01, 25.14], [-2.07, 1.8, 25.49], [-3.92, 0.03, 25.52], [-12.01, 5.16, 26.14], [-2.22, 3.8, 26.88], [-9.81, 5.97, 7.22], [-7.85, 4.84, 7.8], [-9.81, 2.83, 8.23], [-7.85, 1.05, 8.36], [-11.77, 6.9, 9.01], [-7.85, 4.35, 10.08], [-9.81, 3.18, 10.7], [-7.85, 1.31, 10.91], [-7.85, 6.43, 11.29], [-9.81, 5.31, 11.93], [-9.81, 2.65, 13.03], [-7.85, 1.53, 13.7], [-7.85, 6.63, 13.96], [-9.81, 4.78, 14.22], [-7.85, 3.65, 14.88], [-7.85, 0.99, 15.99], [-7.85, 6.83, 16.66], [-9.81, 4.98, 16.92], [-7.85, 3.12, 17.18], [-9.81, 1.99, 17.85], [-7.85, 6.3, 18.96], [-9.81, 5.17, 19.63], [-7.85, 3.32, 19.89], [-9.81, 1.46, 20.15], [-7.85, 0.34, 20.82], [-9.81, 4.58, 21.95], [-7.82, 3.51, 22.64], [-9.78, 1.67, 23.14], [-9.77, 6.77, 23.11], [-7.83, 5.62, 23.74], [-7.88, 3.25, 25.12], [-9.74, 1.86, 25.56], [-1.93, 6.85, 25.56], [-7.76, 5.47, 26.05], [-9.85, 4.79, 27.09], [-6.64, 6.13, 46.54], [-4.79, 4.78, 46.17], [-8.49, 5.59, 45.09], [-6.55, 4.27, 44.75], [-4.09, 5.09, 43.99], [-7.52, 5.88, 42.98], [-5.81, 4.5, 42.36], [-9.61, 5.14, 42.32], [-7.94, 3.78, 41.31], [-5.73, 6.39, 40.55], [-6.43, 4.28, 39.52], [-9.01, 5.35, 39.49], [-4.33, 4.99, 38.88], [-7.32, 5.93, 37.88], [-4.34, 6.88, 37.12], [-5.39, 4.67, 36.76], [-7.96, 5.72, 35.56], [-9.01, 3.51, 35.2], [-6.02, 4.45, 34.45], [-8.99, 5.39, 33.42], [-4.35, 5.02, 32.79], [-6.91, 6.13, 32.76], [-7.59, 4.01, 31.77], [-5.48, 6.59, 30.85], [-3.81, 5.15, 29.85], [-7.54, 5.68, 29.87], [-5.85, 4.4, 28.84], [-9.5, 5.14, 28.66], [-5.66, 2.65, 46.54], [-3.81, 1.3, 46.17], [-7.51, 2.11, 45.09], [-5.57, 0.79, 44.75], [-3.11, 1.61, 43.99], [-6.54, 2.4, 42.98], [-4.83, 1.02, 42.36], [-8.63, 1.66, 42.32], [-6.96, 0.3, 41.31], [-4.75, 2.9, 40.55], [-5.44, 0.8, 39.52], [-8.03, 1.87, 39.49], [-3.35, 1.51, 38.88], [-6.34, 2.45, 37.88], [-3.36, 3.4, 37.12], [-4.41, 1.19, 36.76], [-6.98, 2.24, 35.56], [-8.02, 0.03, 35.2], [-5.04, 0.97, 34.45], [-8.03, 1.9, 33.43], [-3.36, 1.55, 32.82], [-5.93, 2.64, 32.84], [-6.59, 0.54, 31.74], [-4.56, 3.13, 30.94], [-2.84, 1.8, 29.98], [-6.64, 2.47, 30.01], [-5.02, 0.95, 29.16], [-8.27, 1.87, 28.39], [-11.06, 0.91, 46.54], [-11.17, 6.52, 46.17], [-1.13, 0.37, 45.09], [-12.92, 6.01, 44.75], [-10.47, 6.83, 43.99], [-11.93, 0.66, 42.98], [-12.19, 6.24, 42.36], [-4.22, 6.88, 42.32], [-2.54, 5.52, 41.31], [-10.14, 1.16, 40.55], [-12.8, 6.02, 39.52], [-1.65, 0.13, 39.49], [-10.7, 6.73, 38.88], [-11.74, 0.71, 37.88], [-8.76, 1.66, 37.12], [-11.77, 6.41, 36.76], [-0.6, 0.5, 35.56], [-3.61, 5.25, 35.2], [-12.4, 6.19, 34.45], [-1.69, 0.16, 33.43], [-10.7, 6.76, 32.85], [-11.34, 0.88, 32.88], [-2.26, 5.72, 31.8], [-9.92, 1.25, 31.02], [-8.14, 0.05, 30.0], [-0.26, 0.54, 30.09], [-12.22, 6.31, 29.14], [-1.89, 0.21, 28.44], [-12.04, 4.39, 46.54], [-10.19, 3.04, 46.17], [-2.11, 3.85, 45.09], [-11.94, 2.53, 44.75], [-9.49, 3.35, 43.99], [-12.91, 4.14, 42.98], [-11.21, 2.76, 42.36], [-3.24, 3.4, 42.32], [-1.56, 2.04, 41.31], [-11.13, 4.65, 40.55], [-11.82, 2.54, 39.52], [-2.63, 3.61, 39.49], [-9.72, 3.25, 38.88], [-12.72, 4.19, 37.88], [-9.74, 5.14, 37.12], [-10.79, 2.93, 36.76], [-1.58, 3.98, 35.56], [-2.63, 1.77, 35.2], [-11.42, 2.71, 34.45], [-2.66, 3.64, 33.43], [-9.72, 3.3, 32.88], [-12.31, 4.38, 32.88], [-1.24, 2.26, 31.76], [-10.82, 4.9, 31.02], [-9.24, 3.34, 30.11], [-12.94, 4.25, 30.13], [-11.38, 2.68, 29.45], [-2.61, 3.61, 28.47]], "relaxed_positions_A": [[-5.89, 5.97, 7.22], [-3.93, 4.84, 7.8], [-5.88, 2.83, 8.23], [-3.93, 1.05, 8.36], [-7.85, 6.9, 9.01], [-3.92, 4.35, 10.08], [-5.89, 3.18, 10.7], [-3.93, 1.31, 10.91], [-3.92, 6.43, 11.29], [-5.88, 5.31, 11.93], [-5.89, 2.65, 13.03], [-3.92, 1.53, 13.7], [-3.92, 6.63, 13.96], [-5.89, 4.78, 14.22], [-3.92, 3.65, 14.88], [-3.92, 0.99, 15.99], [-3.92, 6.83, 16.66], [-5.89, 4.98, 16.92], [-3.92, 3.12, 17.18], [-5.89, 1.99, 17.85], [-3.92, 6.3, 18.96], [-5.89, 5.17, 19.63], [-3.92, 3.32, 19.89], [-5.89, 1.46, 20.15], [-3.92, 0.34, 20.82], [-5.89, 4.62, 21.92], [-3.97, 3.48, 22.65], [-5.92, 1.68, 22.78], [-5.93, 6.78, 23.1], [-3.93, 5.61, 23.75], [-4.09, 3.01, 25.01], [-6.04, 1.99, 25.96], [-7.62, 0.29, 25.46], [-3.99, 5.27, 26.04], [-5.87, 4.23, 27.15], [-1.96, 5.97, 7.22], [-11.78, 4.84, 7.8], [-1.96, 2.83, 8.23], [-11.77, 1.05, 8.36], [-3.92, 6.9, 9.01], [-11.77, 4.35, 10.08], [-1.96, 3.18, 10.7], [-11.77, 1.31, 10.91], [-11.77, 6.43, 11.29], [-1.96, 5.31, 11.93], [-1.96, 2.65, 13.03], [-11.77, 1.53, 13.7], [-11.77, 6.63, 13.96], [-1.96, 4.78, 14.22], [-11.77, 3.65, 14.88], [-11.77, 0.99, 15.99], [-11.77, 6.83, 16.66], [-1.96, 4.98, 16.92], [-11.77, 3.12, 17.18], [-1.96, 1.99, 17.85], [-11.77, 6.3, 18.96], [-1.96, 5.17, 19.63], [-11.77, 3.32, 19.89], [-1.96, 1.46, 20.15], [-11.77, 0.34, 20.82], [-1.93, 4.57, 21.95], [-11.76, 3.46, 22.71], [-1.97, 1.67, 23.09], [-1.92, 6.69, 23.15], [-11.72, 5.52, 23.88], [-11.78, 2.99, 25.17], [-2.09, 1.76, 25.59], [-3.98, 0.02, 25.55], [-11.98, 5.12, 26.18], [-2.19, 3.8, 26.91], [-9.81, 5.97, 7.22], [-7.85, 4.84, 7.8], [-9.81, 2.83, 8.23], [-7.85, 1.05, 8.36], [-11.77, 6.9, 9.01], [-7.85, 4.35, 10.08], [-9.81, 3.18, 10.7], [-7.85, 1.31, 10.91], [-7.85, 6.43, 11.29], [-9.81, 5.31, 11.93], [-9.81, 2.65, 13.03], [-7.85, 1.53, 13.7], [-7.85, 6.63, 13.96], [-9.81, 4.78, 14.22], [-7.85, 3.65, 14.88], [-7.85, 0.99, 15.99], [-7.85, 6.83, 16.66], [-9.81, 4.98, 16.92], [-7.85, 3.12, 17.18], [-9.81, 1.99, 17.85], [-7.85, 6.3, 18.96], [-9.81, 5.17, 19.63], [-7.85, 3.32, 19.89], [-9.81, 1.46, 20.15], [-7.85, 0.34, 20.82], [-9.82, 4.54, 21.92], [-7.82, 3.48, 22.65], [-9.79, 1.64, 23.12], [-9.77, 6.74, 23.12], [-7.83, 5.59, 23.73], [-7.86, 3.19, 25.08], [-9.73, 1.83, 25.61], [-1.85, 6.81, 25.57], [-7.76, 5.4, 26.05], [-9.83, 4.75, 27.1], [-6.67, 6.09, 46.55], [-4.82, 4.73, 46.18], [-8.52, 5.55, 45.1], [-6.57, 4.22, 44.76], [-4.12, 5.04, 44.0], [-7.54, 5.83, 42.99], [-5.84, 4.46, 42.37], [-9.64, 5.1, 42.33], [-7.96, 3.73, 41.33], [-5.76, 6.34, 40.56], [-6.45, 4.23, 39.53], [-9.03, 5.3, 39.5], [-4.35, 4.94, 38.9], [-7.35, 5.89, 37.89], [-4.37, 6.83, 37.14], [-5.42, 4.62, 36.77], [-7.98, 5.67, 35.58], [-9.03, 3.46, 35.22], [-6.04, 4.4, 34.46], [-9.01, 5.35, 33.43], [-4.37, 4.98, 32.81], [-6.94, 6.08, 32.75], [-7.59, 3.96, 31.75], [-5.46, 6.51, 30.89], [-3.79, 5.16, 29.84], [-7.53, 5.73, 29.83], [-5.85, 4.4, 28.87], [-9.46, 5.12, 28.67], [-5.69, 2.61, 46.55], [-3.83, 1.25, 46.18], [-7.54, 2.07, 45.1], [-5.59, 0.74, 44.76], [-3.14, 1.56, 44.0], [-6.56, 2.35, 42.99], [-4.86, 0.98, 42.37], [-8.66, 1.62, 42.33], [-6.98, 0.25, 41.33], [-4.77, 2.86, 40.56], [-5.47, 0.75, 39.53], [-8.05, 1.82, 39.5], [-3.37, 1.46, 38.9], [-6.37, 2.4, 37.89], [-3.39, 3.35, 37.14], [-4.44, 1.14, 36.77], [-7.0, 2.19, 35.58], [-8.05, -0.02, 35.22], [-5.06, 0.92, 34.46], [-8.04, 1.85, 33.43], [-3.38, 1.51, 32.84], [-5.96, 2.59, 32.81], [-6.63, 0.49, 31.71], [-4.53, 3.13, 30.92], [-2.85, 1.72, 29.96], [-6.57, 2.41, 29.97], [-4.95, 0.94, 29.3], [-8.23, 1.86, 28.36], [-11.08, 0.87, 46.55], [-11.19, 6.47, 46.18], [-1.16, 0.33, 45.1], [-12.95, 5.96, 44.76], [-10.5, 6.78, 44.0], [-11.96, 0.61, 42.99], [-12.21, 6.2, 42.37], [-4.24, 6.84, 42.33], [-2.57, 5.47, 41.33], [-10.17, 1.12, 40.56], [-12.83, 5.97, 39.53], [-1.67, 0.08, 39.5], [-10.73, 6.68, 38.9], [-11.76, 0.66, 37.89], [-8.78, 1.61, 37.14], [-11.8, 6.36, 36.77], [-0.62, 0.45, 35.58], [-3.63, 5.2, 35.22], [-12.42, 6.14, 34.46], [-1.7, 0.11, 33.44], [-10.72, 6.72, 32.86], [-11.37, 0.83, 32.88], [-2.28, 5.68, 31.76], [-9.9, 1.27, 31.08], [-8.21, -0.01, 29.95], [-0.23, 0.6, 30.08], [-12.27, 6.23, 29.41], [-1.84, 0.19, 28.4], [-12.06, 4.35, 46.55], [-10.21, 2.99, 46.18], [-2.14, 3.81, 45.1], [-11.97, 2.48, 44.76], [-9.51, 3.3, 44.0], [-12.94, 4.09, 42.99], [-11.23, 2.72, 42.37], [-3.26, 3.36, 42.33], [-1.58, 1.99, 41.33], [-11.15, 4.6, 40.56], [-11.85, 2.49, 39.53], [-2.65, 3.56, 39.5], [-9.75, 3.2, 38.9], [-12.74, 4.14, 37.89], [-9.76, 5.09, 37.14], [-10.81, 2.88, 36.77], [-1.6, 3.93, 35.58], [-2.65, 1.72, 35.22], [-11.44, 2.66, 34.46], [-2.68, 3.6, 33.44], [-9.74, 3.25, 32.89], [-12.35, 4.33, 32.88], [-1.28, 2.2, 31.8], [-10.79, 4.82, 31.08], [-9.19, 3.31, 30.08], [-12.89, 4.13, 30.12], [-11.29, 2.67, 29.41], [-2.64, 3.59, 28.51]], "largest_force_eV_per_A": 0.077}, "run_times": ["structure search with the learned potential PET-MAD and D3 (217 atoms): 415 s on 16 vCPUs (AMD EPYC).", "r²SCAN+rVV10 potentials and edges of a bulk crystal in our DFT code (5 atoms): 6 s on 16 vCPUs (AMD EPYC).", "HSE06 band edges of a bulk crystal in our DFT code (5 atoms): 7 s on 16 vCPUs (AMD EPYC).", "r²SCAN+rVV10 relaxation of a slab in our DFT code, 7 runs (105 to 217 atoms): 133 to 2,376 s each on 16 vCPUs (AMD EPYC, Intel Xeon).", "r²SCAN+rVV10 single point of a slab in our DFT code, 3 runs (217 atoms): 422 to 997 s each on 60 vCPUs (AMD EPYC, Intel Xeon).", "r²SCAN+rVV10 single point of a slab in our DFT code, 4 runs (105 to 112 atoms): 87 to 351 s each on 16 vCPUs (AMD EPYC)."]}